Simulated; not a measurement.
{"formula": "MgRh4Zn8", "space_group": "I4/mmm", "property": "Bader charges", "method": {"name": "r²SCAN, with Bader's analysis of the density", "program": "our DFT code", "known_error": "In our tests on over 100 crystals, our DFT code's and VASP's mean charges of an element differed by 0.01 e in the median, and by about 0.3 e at most, in perchlorates, where our DFT code's match a calculation with all the electrons."}, "notes": ["Sites are numbered by element in the order of the structure's list, and are given only where an element's atoms differ by 0.05 e or more.", "A Bader charge is not an oxidation state: in a salt it's usually smaller, and in an alloy it also counts how the atoms share the space.", "Our own script averages the atoms' charges, and gives any maximum of the density on a bond between two like atoms of a non-metal or metalloid to those atoms.", "Electrons between the atoms, as in an electride, count as an atom's unless the density has a maximum there."], "values": {"mean_charges_e": {"Mg": 1.62, "Rh": -0.81, "Zn": 0.2}, "charges_of_unlike_sites_e": {"Zn1": 0.16, "Zn2": 0.24}, "mean_basin_volumes_Å3": {"Mg": 6.6, "Rh": 18.9, "Zn": 14.4}}, "structure": {"cell": {"a": 8.378, "c": 5.629}, "sites": [["Mg", "2a", 0, 0, 0], ["Rh", "8f", 0.25, 0.25, 0.25], ["Zn", "8i", 0.3173, 0, 0], ["Zn", "8j", 0.2679, 0.5, 0]], "relaxed_in": "r²SCAN", "starting_structure": "a guess, made by putting other elements into a known structure and scaling its cell"}, "ground_state": {"method": "r²SCAN", "program": "our DFT code", "energy_above_hull_meV_per_atom": 67, "magnetic_order": "none"}, "run_times": {"this_property": ["Our DFT code, r²SCAN single point with Bader charges (13 atoms, 500 k-points): 43 s on 4 vCPUs (AMD EPYC)."]}}